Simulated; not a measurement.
{"formula": "Fr4O5At", "space_group": "I4", "property": "Bader charges", "method": {"name": "r²SCAN+rVV10, with Bader's analysis of the density", "program": "our DFT code", "known_error": "In our tests on over 100 crystals, our DFT code's and VASP's mean charges of an element differed by 0.01 e in the median, and by about 0.3 e at most, in perchlorates, where our DFT code's match a calculation with all the electrons."}, "notes": ["A Bader charge is not an oxidation state: in a salt it's usually smaller, and in an alloy it also counts how the atoms share the space.", "Our own script averages the atoms' charges, and gives any maximum of the density on a bond between two like atoms of a non-metal or metalloid to those atoms.", "The values leave out spin–orbit coupling.", "The remaining notes are on the crystal's structure and ground state.", "Nearly all the compounds of At and Fr from which the hull is built are copies of like elements' compounds, so a missing competing phase is likelier than usual.", "Spin–orbit coupling, left out unless a result names it, is strong in At. In our r²SCAN tests it raised four astatides' formation energies by 0.2 eV per At atom, lowered KAtF₄'s by as much, and narrowed the astatides' gaps by up to 0.9 eV.", "r²SCAN+rVV10 can choose the wrong magnetic order, or give one to a crystal that really has none."], "caution": "The crystal's structure or ground state is in some doubt; see the notes after the results.", "values": {"mean_charges_e": {"Fr": 0.84, "O": -1.22, "At": 2.74}, "mean_basin_volumes_Å3": {"Fr": 37.8, "O": 17.2, "At": 17.3}}, "structure": {"cell": {"a": 9.146, "c": 6.085}, "sites": [["Fr", "8c", 0.0948, 0.3023, 0], ["O", "2a", 0, 0, 0.1563], ["O", "8c", 0.0773, 0.2119, 0.5081], ["At", "2a", 0, 0, 0.4763]], "relaxed_in": "r²SCAN+rVV10", "starting_structure": "a guess, made by putting other elements into another crystal's structure, with its cell estimated from like compounds, by learned potentials and a fit to DFT's volumes"}, "ground_state": {"method": "r²SCAN+rVV10", "program": "our DFT code", "energy_above_hull_meV_per_atom": 6, "magnetic_order": "antiferromagnetic"}, "notes_on_the_results": {"notes": ["The remaining notes are on the crystal's structure and ground state.", "The ground state's band edges weren't searched for again with spin–orbit coupling, so its gap with that may be too wide.", "Where a spin is spread over several atoms, as here, the gap in r²SCAN+rVV10 was typically about half of HSE06's in our tests."]}, "run_times": {"this_property": ["Our DFT code, r²SCAN+rVV10 single point with Bader charges (40 atoms, 48 k-points, spin-polarised): 6.7 min on 16 vCPUs (Intel Xeon)."]}}